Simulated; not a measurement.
{"property": "nucleation of a metal on a surface: a small cluster, flat against heaped", "metal": "Ag", "atoms": 2, "substrate": "bare InP(110)", "series": ["Ag clusters on bare InP(110), by the number of atoms", "Clusters of 2 atoms on bare InP(110), by the metal", "Clusters of 2 Ag atoms, by the substrate"], "slab": "The slab was cut from the bulk crystal, with 5 atomic layers and a bare, relaxed back. The lowest 2 are held. Its cell has 60 atoms.", "method": "Plane-wave PAW DFT, with a dipole correction, a 2×2 k-mesh shifted off Γ and 0.03 eV of Gaussian smearing, from which the energies are extrapolated to none. r²SCAN+rVV10 (cutoff 450 eV) chose the structures. PBEsol (420 eV) and rev-vdW-DF2 (420 eV) relaxed those again wherever they give a value, with no wider search. All are on r²SCAN+rVV10's lattice. HSE06+D3(BJ) (420 eV) gives single points on r²SCAN+rVV10's structures. In the DFT code each final energy had a search for lower electronic states with collinear spins, which doesn't try every magnetic order. There is no spin–orbit, zero-point or thermal term, and no vibrations were calculated. The free atom is in each method's lowest state, which needn't be the real atom's.", "search": "The learned potentials PET-MAD-S v1.6.0 and PET-OMat-S v1.0.0 (with D3) and a third one relaxed 350 random, grown and altered starts, and any that split or came within 4.3 Å of its periodic image was dropped. r²SCAN+rVV10 at 450 eV on a 1×1 k-mesh shifted off Γ began to relax 8 of their low structures, and went on with 3, of which 1 had the full settings. A potential also chose some of the relaxations' steps, but every structure here ends on DFT's own forces (at most 0.06 eV/Å, or 0.08 in the other relaxed methods).", "definitions": "A cluster is heaped if an atom sits on top of others, or stands over 1.2 Å above one and clearly further from the slab, so an upright one counts. Any other is called flat, and can be tilted, puckered or even three-dimensional. Either may be a saddle. One under which a bond of the slab has parted counts apart, as reacted. Reactions, alloying and defects weren't searched for. But for their difference, the energies are of the lower of flat and heaped, and a positive binding is a gain.", "known_errors": "This method missed our own marks against measurements. In r²SCAN+rVV10, dimers' binding on metals had a median error of 47% (0.09 eV; always guessing the measured median gives 34%), too strong in 6 of 14, with the right sign in 10 of 11 changes over 0.1 eV. Lone atoms' binding, nearly all on metals, had a median error of 26% (0.53 eV; always guessing the measured median gives 15%), too strong in 21 of 26, with the right sign in 48 of 62 changes over 0.1 eV. Whether the flat cluster of six is the lower gave the observed wetting in 50 of 59 pairs, and wrongly said 'wets' in 9 and 'does not wet' in 0, while guessing that metals alone are wetted gets 50. No nitride, silica or passivated face was among these. A search of twice the effort from another seed, on 25 random pairs of this sort, ended over 0.1 eV lower for 8 of 129 structures and as much higher for 1 (by at most 1.2 eV, or 11% of that one's binding against free atoms). It found 6 forms that the first hadn't, and missed 3. With a denser mesh (and a metal one layer thicker) or a wider sheet, the binding per atom of 12 clusters of four against free atoms moved by at most 0.09 eV (2%). Heaped less flat moved by at most 0.11 eV (10% of its mean size), but for one case whose new search missed the lowest heap, by 2.0 eV.", "energies_eV": {"binding per atom, against lone adatoms": {"r²SCAN+rVV10": 0.51, "PBEsol": 0.5, "rev-vdW-DF2": 0.48, "HSE06+D3(BJ)": 0.57}, "binding of the last atom, against a lone adatom": {"r²SCAN+rVV10": 1.02, "PBEsol": 0.99, "rev-vdW-DF2": 0.96, "HSE06+D3(BJ)": 1.14}, "energy per atom over the bulk metal": {"r²SCAN+rVV10": 0.7, "PBEsol": 0.64, "rev-vdW-DF2": 0.59}, "binding per atom, against free atoms": {"r²SCAN+rVV10": 2.47, "PBEsol": 2.45, "rev-vdW-DF2": 2.18, "HSE06+D3(BJ)": 2.35}}, "agreement_on_the_sign": {"binding per atom, against lone adatoms": "all 4 methods agree"}, "forms_not_found": {"heaped": "Of the heaped structures that r²SCAN+rVV10 followed, 2 became flat."}, "structures_in_r²SCAN+rVV10": {"surface_cell_ang": [[12.49, 0.0], [0.0, 11.77]], "flat": {"shape": "a line", "raised_atoms": 0, "distances_between_neighbours_ang": [2.66], "each_atom's_nearest_in_the_slab_ang": ["P 2.45, In 2.77", "P 2.45, In 2.77"], "heights_over_the_clean_slab's_highest_atom_but_H_ang": [0.9, 0.9], "largest_move_of_a_slab_atom_but_H_ang": 0.68, "bader_charge_e": 0.11, "atoms'_Hirshfeld_moments_muB": [0.0, 0.0], "moment_of_the_cell_muB": 0.0, "highest_filled_and_lowest_empty_level_on_the_mesh_from_the_vacuum_eV": [-5.13, -3.59], "binding_within_the_cluster_lifted_off_and_frozen_eV": 1.72, "binding_of_that_frozen_cluster_to_the_slab_eV": 3.21, "distance_to_its_periodic_image_ang": 9.8, "atoms_from_its_middle_ang": ["Ag 1.33 0.00 0.00", "Ag -1.33 0.00 0.00"], "nearest_slab_atoms_ang": ["P 2.11 -2.10 -0.99", "P -2.11 -2.10 -0.99", "In 0.00 2.23 -0.97", "In -2.03 -0.72 -3.23", "In 2.04 -0.72 -3.23"]}}, "states_in_HSE06+D3(BJ)": {"flat": {"moment_of_the_cell_muB": 0.0, "highest_filled_and_lowest_empty_level_on_the_mesh_from_the_vacuum_eV": [-5.23, -3.38]}, "clean slab": {"band_edges_from_the_vacuum_on_a_2x2_mesh_through_Gamma_eV": [-5.6, -3.9]}}, "lone_adatom": {"binding_against_the_free_atom_eV": {"r²SCAN+rVV10": 1.96, "PBEsol": 1.95, "rev-vdW-DF2": 1.7, "HSE06+D3(BJ)": 1.78}, "in_r²SCAN+rVV10": {"each_atom's_nearest_in_the_slab_ang": ["P 2.66, P 2.70, In 2.82"], "heights_over_the_clean_slab's_highest_atom_but_H_ang": [0.6], "largest_move_of_a_slab_atom_but_H_ang": 0.48, "bader_charge_e": 0.13, "atoms'_Hirshfeld_moments_muB": [0.3], "moment_of_the_cell_muB": 1.0, "highest_filled_and_lowest_empty_level_on_the_mesh_from_the_vacuum_eV": [-4.81, -4.2]}}, "free_atom's_unpaired_electrons": {"r²SCAN+rVV10": 1.0, "PBEsol": 1.0, "rev-vdW-DF2": 1.0, "HSE06+D3(BJ)": 1.0}, "bulk_metal_cohesive_energy_eV": {"r²SCAN+rVV10": 3.17, "PBEsol": 3.09, "rev-vdW-DF2": 2.77}, "clean_slab_in_r²SCAN+rVV10": {"band_edges_from_the_vacuum_on_a_2x2_mesh_through_Gamma_eV": [-5.41, -4.07]}, "run_times": ["relaxations with a learned potential, and not DFT, 5 runs (61 to 62 atoms): 1 to 9 s each on one shared H100.", "search for a cluster's structures on the learned potential PET-MAD-S v1.6.0, 2 runs (61 to 62 atoms): 177 to 217 s each on 8 vCPUs (AMD EPYC, Intel Xeon).", "search for a cluster's structures on the learned potential PET-OMat-S v1.0.0, 2 runs (61 to 62 atoms): 126 to 352 s each on 8 vCPUs (AMD EPYC).", "r²SCAN+rVV10 points of a first look at a cluster, in the DFT code, 7 runs (61 to 62 atoms): 164 to 195 s each on 8 vCPUs (AMD EPYC 9755).", "r²SCAN+rVV10 points of a first look at a cluster (first steps chosen on PET-MAD-S v1.6.0, corrected to them), in the DFT code, 4 runs (61 to 62 atoms): 138 to 259 s each on 8 vCPUs (AMD EPYC 9755).", "r²SCAN+rVV10 points of a first look at a cluster (first steps chosen on PET-OMat-S v1.0.0, corrected to them), in the DFT code, 5 runs (61 to 62 atoms): 146 to 199 s each on 8 vCPUs (AMD EPYC 9755).", "r²SCAN+rVV10 points that relax a cluster (first steps chosen on PET-OMat-S v1.0.0, corrected to them), in the DFT code, 2 runs (61 to 62 atoms): 225 to 274 s each on 8 vCPUs (AMD EPYC 9755).", "r²SCAN+rVV10 points that relax a cluster (first steps chosen on PET-MAD-S v1.6.0, corrected to them), in the DFT code, 2 runs (61 to 62 atoms): 246 to 340 s each on 8 vCPUs (AMD EPYC 9755).", "r²SCAN+rVV10 points that relax a cluster, with the search for lower states (first steps chosen on PET-MAD-S v1.6.0, corrected to them), in the DFT code (62 atoms): 228 s on 16 vCPUs (AMD EPYC 9755).", "PBEsol points that relax a cluster, with the search for lower states (first steps chosen on PET-MAD-S v1.6.0, corrected to them), in the DFT code (62 atoms): 82 s on 16 vCPUs (Intel Xeon).", "rev-vdW-DF2 points that relax a cluster, with the search for lower states (first steps chosen on PET-MAD-S v1.6.0, corrected to them), in the DFT code (62 atoms): 92 s on 16 vCPUs (Intel Xeon).", "HSE06+D3(BJ) single point of a cluster on its slab, with the search for lower states, in the DFT code, 2 runs (61 to 62 atoms): 950 to 2,753 s each on 32 vCPUs (AMD EPYC 9755, Intel Xeon).", "r²SCAN+rVV10 single points of a cluster lifted off its slab, with the search for lower states, in the DFT code (2 atoms): 40 s on 8 vCPUs (AMD EPYC 9755).", "r²SCAN+rVV10 relaxation of a clean slab (60 atoms): 79 s on 16 vCPUs (AMD EPYC).", "test of whether clusters break a slab's bonds, on the learned potential PET-MAD-S v1.6.0 (64 atoms): 72 s on 4 vCPUs (Intel Xeon).", "test of whether clusters break a slab's bonds, on the learned potential PET-OMat-S v1.0.0 (64 atoms): 102 s on 4 vCPUs (AMD EPYC).", "drawing of a cluster's random starts, 14 runs (61 to 66 atoms): 2 to 4 s each on 4 vCPUs (AMD EPYC, Intel Xeon).", "r²SCAN+rVV10 points that relax a cluster, in the DFT code (61 atoms): 75 s on 8 vCPUs (AMD EPYC 9755).", "r²SCAN+rVV10 points that relax a cluster, with the search for lower states (first steps chosen on PET-OMat-S v1.0.0, corrected to them), in the DFT code (61 atoms): 477 s on 16 vCPUs (AMD EPYC 9755).", "r²SCAN+rVV10 points that relax a cluster, with the search for lower states, in the DFT code (61 atoms): 477 s on 16 vCPUs (Intel Xeon).", "PBEsol relaxation of a clean slab, 2 runs (60 atoms): 11 to 75 s each on 16 vCPUs (AMD EPYC).", "PBEsol points that relax a cluster, with the search for lower states, in the DFT code (61 atoms): 192 s on 16 vCPUs (Intel Xeon).", "rev-vdW-DF2 relaxation of a clean slab, 2 runs (60 atoms): 16 to 112 s each on 16 vCPUs (AMD EPYC).", "rev-vdW-DF2 points that relax a cluster, with the search for lower states, in the DFT code (61 atoms): 138 s on 16 vCPUs (AMD EPYC).", "r²SCAN+rVV10 single point of a clean slab, with the search for lower states, in the DFT code (60 atoms): 84 s on 16 vCPUs (AMD EPYC).", "r²SCAN+rVV10 states of a free atom in the DFT code (1 atoms): 28 s on 8 vCPUs (AMD EPYC).", "r²SCAN+rVV10 relaxation of a bulk metal in the DFT code (1 atoms): 8 s on 8 vCPUs (AMD EPYC).", "r²SCAN+rVV10 single point of a clean slab, for its band edges, in the DFT code (60 atoms): 10 s on one H200.", "PBEsol single point of a clean slab, with the search for lower states, in the DFT code (60 atoms): 40 s on 16 vCPUs (AMD EPYC).", "PBEsol states of a free atom in the DFT code (1 atoms): 9 s on 8 vCPUs (AMD EPYC).", "PBEsol relaxation of a bulk metal in the DFT code (1 atoms): 8 s on 8 vCPUs (AMD EPYC).", "rev-vdW-DF2 single point of a clean slab, with the search for lower states, in the DFT code (60 atoms): 50 s on 16 vCPUs (AMD EPYC).", "rev-vdW-DF2 states of a free atom in the DFT code (1 atoms): 23 s on 8 vCPUs (AMD EPYC).", "rev-vdW-DF2 relaxation of a bulk metal in the DFT code (1 atoms): 6 s on 8 vCPUs (AMD EPYC).", "HSE06+D3(BJ) single point of a clean slab, with the search for lower states, in the DFT code (60 atoms): 35 s on one H200.", "HSE06+D3(BJ) states of a free atom in the DFT code (1 atoms): 20 s on 8 vCPUs (AMD EPYC).", "HSE06+D3(BJ) single point of a clean slab, for its band edges, in the DFT code (60 atoms): 12 s on one H200."]}